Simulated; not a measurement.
{"formula": "Zr2TaC3", "space_group": "Pnma", "property": "Bader charges", "method": {"name": "r²SCAN, with Bader's analysis of the density", "program": "our DFT code", "known_error": "In our tests on over 100 crystals, our DFT code's and VASP's mean charges of an element differed by 0.01 e in the median, and by about 0.3 e at most, in perchlorates, where our DFT code's match a calculation with all the electrons."}, "notes": ["A Bader charge is not an oxidation state: in a salt it's usually smaller, and in an alloy it also counts how the atoms share the space.", "Our own script averages the atoms' charges, and gives any maximum of the density on a bond between two like atoms of a non-metal or metalloid to those atoms.", "Electrons between the atoms, as in an electride, count as an atom's unless the density has a maximum there.", "The values leave out spin–orbit coupling."], "values": {"mean_charges_e": {"Zr": 1.99, "Ta": 2.02, "C": -2.0}, "mean_basin_volumes_Å3": {"Zr": 11.1, "Ta": 11.6, "C": 13.4}}, "structure": {"cell": {"a": 6.532, "b": 4.621, "c": 9.795}, "sites": [["Zr", "4c", 0.1242, 0.25, 0.2489], ["Zr", "4c", 0.1268, 0.25, 0.9166], ["Ta", "4c", 0.1248, 0.25, 0.5833], ["C", "4c", 0.3666, 0.25, 0.4209], ["C", "4c", 0.3753, 0.25, 0.7499], ["C", "4c", 0.3815, 0.25, 0.0798]], "relaxed_in": "r²SCAN", "starting_structure": "a guess, made by putting other elements into a known structure and scaling its cell"}, "ground_state": {"method": "r²SCAN", "program": "our DFT code", "energy_above_hull_meV_per_atom": 21, "magnetic_order": "none"}, "notes_on_the_results": {"notes": ["The remaining notes are on the crystal's structure and ground state.", "The crystal lies 21 meV per atom above another structure of this formula, one from our own calculations in space group C2/m."]}, "run_times": {"this_property": ["Our DFT code, r²SCAN single point with Bader charges (24 atoms, 320 k-points): 24 s on 16 vCPUs (AMD EPYC)."]}}